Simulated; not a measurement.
{"material": "P-6m2 TaN(10-10) on P-43m Cu₃TaTe₄(100)", "family": "metals on semiconductors and insulators", "design": {"substrate": "Cu3TaTe4", "film": "TaN P-6m2", "fit": 1}, "method": "One abrupt interface between two stoichiometric slabs in vacuum, at 0 K, with the film strained to the substrate. Indices are on the axes of each space group's standard setting. Each crystal was relaxed beforehand in r²SCAN+rVV10 in VASP. The learned potential PET-MAD ranked its faces and endings, and with D3 chose the arrangement, and but for magnetic metals and some other magnets set the film's thinning and inner displacements and each slab's far face, which DFT holds as they are. r²SCAN+rVV10 in our DFT code (PAW, 480 eV, dipole correction) relaxed up to 6 Å on each side of the interface, and the same atoms of each slab alone, for up to three pairs of endings. The values are those of the pair with the highest work of separation less the cost of its two cuts, which is the potential's less what the bare slabs gain in DFT. Band edges are those of the unstrained bulk crystals in HSE06, plus any spin–orbit shift from r²SCAN in VASP, lined up by the atoms' potentials in each slab's middle, and followed to the interface along any field there.", "check_against_measurements": {"summary": "The barriers were compared with published measurements on 249 pairs, whatever face was measured and with a pair's two barriers related by its measured gap, and were 0.45 eV off for electrons and 0.53 for holes (root mean square), with the largest misses on wide gaps. Their differences between two substrates under one metal beat predicting none, though for electrons only narrowly without the gaps of over 5 eV, but those between two metals on one substrate didn't: they were 0.44 eV off against 0.38, though 70% of those measured at 0.2 eV or more had the right sign. The works were compared with those of 62 pairs, mostly from liquid drops on ceramics or glass and then raised by 28% (the median by which the solid metals' calculated surface energies exceed their liquids' measured surface tensions), and were 0.76 J/m² too high on average, most of all on nitrides, SiC and diamond, and their differences were worse than predicting none (1.04 against 0.54 J/m²). The dipole is unchecked. Where two metals' barriers were calculated to differ by 0.65 eV or more, the measured difference was typically a third of that, so a ranking of metals is the calculation's, and may not hold in real contacts. The 25 electron barriers that were calculated at 0.6 eV or less, with 1.5 eV or more for holes, were 0.5 eV too low on average. About a fifth of the library was added after this comparison: most of its magnets, ordered alloys and semimetals, every crystal of over 24 atoms, and those with Pr, Nd or a noble gas. Eleven electron barriers with those metals, seven of them Cr's, were then 0.77 eV off, or 0.43 without Cr on BN, which was 2.2 eV too low. Three more were stopped unfinished.", "properties": {"electron barrier": {"bar": "missed, with an error in a change of substrate of 0.63 eV, against a bar of 0.40 and 1.31 for predicting no change", "least_change_taken_as_resolved": "0.65 eV"}, "hole barrier": {"bar": "missed, with an error in a change of substrate of 0.80 eV, against a bar of 0.40 and 1.71 for predicting no change", "least_change_taken_as_resolved": "0.8 eV"}}, "failed": {"a barrier's change between two metals on one substrate": "an error of 0.44 eV, against a bar of 0.40 and 0.38 for predicting no change", "work of separation": "an error in a change of 1.04 J/m², against a bar of 0.45 and 0.54 for predicting no change"}}, "known_limit": "Against measurements of liquid metals on crystals with a gap, this method's works of separation did worse than predicting no change. They are those of ideal, clean faces, and can be many times the measured ones, above all on diamond, SiC and nitrides.", "warnings": ["Nothing tests how far the two crystals would react in time, or whether this interface could be grown. Other faces, endings or oxygen contents can give very different values."], "caution": "Some of these results are doubtful; see the notes after them.", "substrate": {"formula": "Cu3TaTe4", "space_group": "P-43m", "lattice_lengths_A": [5.907, 5.907, 5.907], "face": "(100)", "cells_in_the_ending": 2, "outer_planes_before_relaxing": "Cu, Te₄ at 1.4 Å, Cu₄Ta₂ at 3.0 Å", "on_the_relaxed_bare_face": "each element's outermost atom lies at a depth of 0.0 Å for Cu, 1.0 Å for Te and 2.5 Å for Ta", "hse06_gap_eV": 1.63, "r2scan_rvv10_gap_without_spin_orbit_coupling_eV": 1.26, "spin_orbit_coupling_included": true, "bare_ionisation_energy_eV": 4.77, "bare_electron_affinity_eV": 3.14}, "film": {"formula": "TaN", "space_group": "P-6m2", "lattice_lengths_A": [2.931, 2.931, 2.881], "face": "(10-10)", "cells_in_the_ending": 1, "outer_planes_before_relaxing": "N, Ta at 0.8 Å, N at 2.5 Å", "on_the_relaxed_bare_face": "each element's outermost atom lies at a depth of 0.0 Å for N and 0.6 Å for Ta", "note": "The lattice lengths are the unstrained crystal's, and the bare levels the strained film's.", "bare_work_function_eV": 5.4}, "fit": "8 cells of TaN(10-10) on 2 of Cu₃TaTe₄(100), with [0001] along [001], in 69.8 Å² and 144 atoms; the film is strained by +2.5% and +0.8% in the plane and −0.4% along its normal", "values": {"electron_barrier_eV": 1.39, "hole_barrier_eV": 0.24, "work_of_separation_J_per_m2": 0.82, "shortest_distance_across_A": 1.89, "interface_dipole_eV": 0.87}, "standard_errors": {"electron_barrier_eV": 0.2, "hole_barrier_eV": 0.2, "interface_dipole_eV": 0.2}, "definitions": {"electron_barrier_eV": "The substrate's conduction edge less the Fermi level.", "hole_barrier_eV": "The Fermi level less the substrate's valence edge.", "work_of_separation_J_per_m2": "The energy to part the interface into two relaxed slabs, with the film still strained.", "shortest_distance_across_A": "The shortest distance between an atom of the substrate and one of the film.", "interface_dipole_eV": "How far joining raises the film's levels against the substrate's, from where a common vacuum level puts them.", "standard_errors": "Rough allowances for tied endings, a field in a slab, charge in r²SCAN's bands or a semimetal's gap on the k-mesh. They aren't statistical, and leave out the method's own error."}, "search": ["the learned potential PET-MAD, with D3's dispersion, relaxed 32 placings, and has a work of separation of 0.88 J/m² for this one", "Cu₃TaTe₄(100) is made neutral by a partly filled outer plane, and ends, before relaxing and in 2 cells of its face, in Cu, Te₄ at 1.4 Å, Cu₄Ta₂ at 3.0 Å", "TaN ends, before relaxing and in one cell of its face, in N, Ta at 0.8 Å, N at 2.5 Å"], "other_endings": [], "bonding": "shortest distance across 1.89 Å (N–Cu, the film's atom first); contacts within 1.17 times their covalent radii and 0.7 Å of both atoms' shortest: N–Cu 1.4 per nm² at 1.89 Å, Ta–Te 2.9 per nm² at 3.47 Å", "structure": {"cell_A": [[0.0, 5.907, 0.0], [-11.815, 0.0, 0.0], [0.0, 0.0, 50.4]], "symbols": "Cu Te Te Te Te Cu Cu Ta Cu Cu Ta Te Te Te Te Cu Cu Te Te Te Te Cu Cu Ta Cu Cu Ta Te Te Te Te Cu Cu Te Te Te Te Cu Cu Ta Cu Cu Ta Te Te Te Te Cu Cu Te Te Te Te Cu Cu Ta Cu Cu Ta Te Te Te Te Cu Ta N Ta N Ta N Ta N Ta N Ta N Ta N Ta N Ta N Ta N Ta N Ta N Ta N Ta N Ta N Ta N Ta N Ta N Ta N Ta N Ta N Ta N Ta N Ta N Ta N Ta N Ta N Ta N Ta N Ta N Ta N Ta N Ta N Ta N Ta N Ta N Ta N Ta N Ta N Ta N", "substrate_atoms": 64, "positions_from_the_learned_potential_A": [[-2.96, 2.95, 7.46], [-1.37, 4.52, 8.54], [-4.54, 1.39, 8.54], [-7.37, 4.46, 8.49], [-10.35, 1.45, 8.49], [-11.8, 2.9, 10.05], [-2.96, 5.91, 10.05], [-2.96, 2.95, 10.09], [-5.93, 3.0, 10.05], [-8.87, 5.91, 10.04], [-8.86, 2.95, 10.03], [-4.49, 4.49, 11.6], [-1.43, 1.41, 11.59], [-10.4, 4.48, 11.58], [-7.33, 1.42, 11.58], [-2.95, 2.95, 13.0], [-8.86, 2.95, 13.0], [-1.42, 4.48, 14.43], [-4.48, 1.42, 14.43], [-7.33, 4.48, 14.43], [-10.39, 1.42, 14.43], [0.0, 2.95, 15.96], [-2.95, 0.0, 15.96], [-2.95, 2.95, 15.96], [-5.91, 2.95, 15.96], [-8.86, 0.0, 15.96], [-8.86, 2.95, 15.96], [-4.48, 4.48, 17.49], [-1.42, 1.42, 17.49], [-10.39, 4.48, 17.49], [-7.33, 1.42, 17.49], [-2.95, 2.95, 18.91], [-8.86, 2.95, 18.91], [-1.42, 4.48, 20.33], [-4.48, 1.42, 20.33], [-7.33, 4.48, 20.33], [-10.39, 1.42, 20.33], [0.0, 2.95, 21.86], [-2.95, 0.0, 21.86], [-2.95, 2.95, 21.86], [-5.91, 2.95, 21.86], [-8.86, 0.0, 21.86], [-8.86, 2.95, 21.86], [-4.48, 4.48, 23.39], [-1.42, 1.42, 23.39], [-10.39, 4.48, 23.39], [-7.33, 1.42, 23.39], [-2.95, 2.95, 24.82], [-8.86, 2.95, 24.82], [-1.44, 4.49, 26.26], [-4.47, 1.42, 26.26], [-7.31, 4.49, 26.21], [-10.42, 1.42, 26.2], [-0.03, 2.9, 27.78], [-2.96, 0.0, 27.84], [-2.96, 2.96, 27.8], [-5.88, 3.0, 27.78], [-8.87, 0.0, 27.71], [-8.87, 2.96, 27.7], [-4.45, 4.45, 29.35], [-1.47, 1.46, 29.36], [-10.43, 4.51, 29.21], [-7.3, 1.4, 29.2], [-8.86, 2.95, 30.4], [-7.4, 1.49, 42.94], [-8.88, 2.97, 42.15], [-8.88, 1.49, 40.46], [-10.36, 2.96, 39.62], [-7.4, 1.49, 37.94], [-8.87, 2.97, 37.1], [-8.87, 1.49, 35.41], [-10.35, 2.96, 34.59], [-10.37, 1.48, 32.86], [-8.88, 2.96, 32.28], [-4.45, 1.49, 42.94], [-5.92, 2.97, 42.15], [-5.93, 1.49, 40.46], [-7.4, 2.96, 39.62], [-4.45, 1.49, 37.94], [-5.92, 2.97, 37.1], [-5.92, 1.49, 35.41], [-7.4, 2.97, 34.6], [-7.38, 1.46, 32.8], [-5.93, 2.96, 32.23], [-1.49, 1.49, 42.94], [-2.97, 2.97, 42.15], [-2.97, 1.49, 40.46], [-4.45, 2.96, 39.62], [-1.49, 1.49, 37.94], [-2.97, 2.97, 37.1], [-2.96, 1.49, 35.4], [-4.44, 2.96, 34.59], [-4.44, 1.49, 32.85], [-2.97, 2.96, 32.23], [-10.35, 1.49, 42.94], [-0.02, 2.97, 42.15], [-0.02, 1.49, 40.46], [-1.5, 2.96, 39.62], [-10.35, 1.49, 37.94], [-0.01, 2.97, 37.1], [-0.02, 1.49, 35.4], [-1.49, 2.97, 34.59], [-1.5, 1.49, 32.76], [-0.01, 2.97, 32.23], [-7.4, 4.44, 42.94], [-8.88, 0.01, 42.15], [-8.88, 4.44, 40.46], [-10.36, 0.01, 39.62], [-7.4, 4.44, 37.94], [-8.87, 0.01, 37.1], [-8.88, 4.44, 35.41], [-10.36, 0.01, 34.59], [-10.38, 4.47, 32.8], [-8.88, 0.01, 32.24], [-4.45, 4.44, 42.94], [-5.92, 0.01, 42.15], [-5.93, 4.44, 40.46], [-7.4, 0.01, 39.62], [-4.45, 4.44, 37.94], [-5.92, 0.01, 37.1], [-5.92, 4.44, 35.4], [-7.39, 0.01, 34.6], [-7.38, 4.46, 32.86], [-5.93, 0.01, 32.23], [-1.49, 4.44, 42.94], [-2.97, 0.01, 42.15], [-2.97, 4.44, 40.46], [-4.45, 0.01, 39.62], [-1.49, 4.44, 37.94], [-2.97, 0.01, 37.1], [-2.97, 4.44, 35.4], [-4.44, 0.01, 34.59], [-4.44, 4.44, 32.76], [-2.97, 0.01, 32.22], [-10.35, 4.44, 42.94], [-0.02, 0.01, 42.15], [-0.02, 4.44, 40.46], [-1.5, 0.01, 39.62], [-10.35, 4.44, 37.94], [-0.01, 0.01, 37.1], [-0.01, 4.44, 35.41], [-1.49, 0.01, 34.59], [-1.5, 4.44, 32.85], [-0.01, 0.01, 32.23]], "relaxed_positions_A": [[-2.96, 2.95, 7.46], [-1.37, 4.52, 8.54], [-4.54, 1.39, 8.54], [-7.37, 4.46, 8.49], [-10.35, 1.45, 8.49], [-11.8, 2.9, 10.05], [-2.96, 5.91, 10.05], [-2.96, 2.95, 10.09], [-5.93, 3.0, 10.05], [-8.87, 5.91, 10.04], [-8.86, 2.95, 10.03], [-4.49, 4.49, 11.6], [-1.43, 1.41, 11.59], [-10.4, 4.48, 11.58], [-7.33, 1.42, 11.58], [-2.95, 2.95, 13.0], [-8.86, 2.95, 13.0], [-1.42, 4.48, 14.43], [-4.48, 1.42, 14.43], [-7.33, 4.48, 14.43], [-10.39, 1.42, 14.43], [0.0, 2.95, 15.96], [-2.95, 0.0, 15.96], [-2.95, 2.95, 15.96], [-5.91, 2.95, 15.96], [-8.86, 0.0, 15.96], [-8.86, 2.95, 15.96], [-4.48, 4.48, 17.49], [-1.42, 1.42, 17.49], [-10.39, 4.48, 17.49], [-7.33, 1.42, 17.49], [-2.95, 2.95, 18.91], [-8.86, 2.95, 18.91], [-1.42, 4.48, 20.33], [-4.48, 1.42, 20.33], [-7.33, 4.48, 20.33], [-10.39, 1.42, 20.33], [0.0, 2.95, 21.86], [-2.95, 0.0, 21.86], [-2.95, 2.95, 21.86], [-5.91, 2.95, 21.86], [-8.86, 0.0, 21.86], [-8.86, 2.95, 21.86], [-4.48, 4.48, 23.39], [-1.42, 1.42, 23.39], [-10.39, 4.48, 23.39], [-7.33, 1.42, 23.39], [-2.95, 2.95, 24.82], [-8.86, 2.95, 24.82], [-1.43, 4.5, 26.25], [-4.48, 1.42, 26.25], [-7.31, 4.49, 26.19], [-10.42, 1.42, 26.19], [-0.03, 2.92, 27.76], [-2.96, 0.0, 27.82], [-2.96, 2.96, 27.78], [-5.88, 3.0, 27.75], [-8.86, 0.0, 27.68], [-8.86, 2.96, 27.69], [-4.45, 4.45, 29.34], [-1.47, 1.47, 29.34], [-10.42, 4.52, 29.2], [-7.31, 1.4, 29.2], [-8.87, 2.96, 30.4], [-7.4, 1.49, 42.97], [-8.88, 2.96, 42.18], [-8.88, 1.49, 40.5], [-10.36, 2.96, 39.65], [-7.4, 1.49, 37.98], [-8.87, 2.96, 37.13], [-8.87, 1.49, 35.45], [-10.35, 2.96, 34.62], [-10.37, 1.47, 32.89], [-8.87, 2.96, 32.29], [-4.45, 1.49, 42.97], [-5.92, 2.96, 42.18], [-5.92, 1.49, 40.5], [-7.4, 2.96, 39.65], [-4.45, 1.49, 37.98], [-5.92, 2.96, 37.13], [-5.92, 1.49, 35.45], [-7.4, 2.96, 34.62], [-7.38, 1.47, 32.86], [-5.92, 2.96, 32.29], [-1.49, 1.49, 42.97], [-2.97, 2.96, 42.18], [-2.97, 1.49, 40.5], [-4.45, 2.96, 39.65], [-1.49, 1.49, 37.98], [-2.97, 2.96, 37.13], [-2.96, 1.49, 35.44], [-4.44, 2.96, 34.62], [-4.44, 1.49, 32.88], [-2.97, 2.96, 32.3], [-10.35, 1.49, 42.97], [-0.02, 2.96, 42.18], [-0.02, 1.49, 40.5], [-1.49, 2.96, 39.65], [-10.35, 1.49, 37.98], [-0.01, 2.96, 37.13], [-0.02, 1.49, 35.45], [-1.49, 2.97, 34.62], [-1.5, 1.49, 32.82], [-0.01, 2.96, 32.29], [-7.4, 4.44, 42.97], [-8.88, 0.01, 42.18], [-8.88, 4.44, 40.5], [-10.36, 0.01, 39.65], [-7.4, 4.44, 37.98], [-8.87, 0.01, 37.13], [-8.87, 4.44, 35.45], [-10.35, 0.01, 34.62], [-10.36, 4.45, 32.86], [-8.87, 0.01, 32.3], [-4.45, 4.44, 42.97], [-5.92, 0.01, 42.18], [-5.92, 4.44, 40.5], [-7.4, 0.01, 39.65], [-4.45, 4.44, 37.98], [-5.92, 0.01, 37.13], [-5.92, 4.44, 35.45], [-7.39, 0.01, 34.62], [-7.38, 4.46, 32.89], [-5.93, 0.01, 32.29], [-1.49, 4.44, 42.97], [-2.97, 0.01, 42.18], [-2.97, 4.44, 40.5], [-4.45, 0.01, 39.65], [-1.49, 4.44, 37.98], [-2.97, 0.01, 37.13], [-2.97, 4.44, 35.44], [-4.44, 0.01, 34.62], [-4.43, 4.44, 32.82], [-2.97, 0.01, 32.28], [-10.35, 4.44, 42.97], [-0.02, 0.01, 42.18], [-0.02, 4.44, 40.5], [-1.49, 0.01, 39.65], [-10.35, 4.44, 37.98], [-0.01, 0.01, 37.13], [-0.02, 4.44, 35.45], [-1.49, 0.0, 34.62], [-1.49, 4.44, 32.88], [-0.0, 0.01, 32.29]], "largest_force_eV_per_A": 0.059}, "notes_on_the_results": {"warnings": ["Cu₃TaTe₄'s bare levels, and so the dipole, are those of its partly filled plane, and may be far from a real surface's. So may the line-up, where the crystals hardly bond.", "The Fermi level has reached r²SCAN's own valence band, whose carriers hold it back, so the barriers are less sure. The edges are read just behind the relaxed atoms."]}, "run_times": ["structure search with the learned potential PET-MAD and D3 (144 atoms): 267 s on 16 vCPUs (AMD EPYC).", "r²SCAN+rVV10 potentials and edges of a bulk crystal in our DFT code (8 atoms): 8 s on 16 vCPUs (AMD EPYC).", "HSE06 band edges of a bulk crystal in our DFT code (8 atoms): 18 s on 16 vCPUs (AMD EPYC).", "r²SCAN+rVV10 relaxation of a slab in our DFT code, 3 runs (64 to 144 atoms): 153 to 1,324 s each on 16 vCPUs (Intel Xeon).", "r²SCAN+rVV10 single point of a slab in our DFT code (144 atoms): 477 s on 60 vCPUs (AMD EPYC).", "r²SCAN+rVV10 single point of a slab in our DFT code, 2 runs (64 to 80 atoms): 94 to 303 s each on 16 vCPUs (Intel Xeon)."]}